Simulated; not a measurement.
{"series": "Sc at the Σ11 (113)[1-10] symmetric tilt boundary of fcc metals", "what_changes": "the host", "about": "These values are gathered from the members' own records, and the series may have further members that aren't given here. A pair of members is compared in the methods that have both. The methods disagree on it if two put it in opposite orders, each by more than any stated margin, and it's otherwise too close to tell if one is within that margin. Signs are counted likewise. A percentage is null where the mean size is within the margin. Agreement between methods doesn't show that they're right.", "quantities": [{"quantity": "segregation energy, in eV: the guest's lowest form at the boundary less its lowest in the bulk, so negative where it's bound", "methods_and_checks": ["r²SCAN relaxations, from a learned potential's search, with the other methods as single points on those structures, scaled to their own lattices. They're at 0 K, with one guest in a small periodic cell. In our tests on 14 cases in metals, twice the area moved the lowest segregation energy by 0.04 eV on average (6% of the mean size, and at most 0.20 eV), and the change in the work of separation by 0.05 eV on average (5% of the mean size, and at most 0.39 eV). Harder searches on other potentials found a form over 0.05 eV lower, in the bulk or at the boundary, in none of 40 random cases, and on the faces in 1 of 40. This sort missed its lab check, of segregation energies in metals. Differences between guests' enthalpies in one metal were off by 0.43 eV, or 139% of their measured size. The median of three of our higher-energy boundaries stood for a polycrystal. Ours is the lowest site's energy at 0 K, while a measurement is made hot, and averages over many sites."], "members": [{"member": "Cu", "r²SCAN": -0.36, "PBEsol": -0.36, "RPBE": -0.3}, {"member": "Rh", "r²SCAN": -0.24, "PBEsol": -0.27, "RPBE": -0.24}, {"member": "Ir", "r²SCAN": -0.28, "PBEsol": -0.3, "RPBE": -0.29}], "agreement": {"margin": 0.05, "all methods": {"on_each_member's_sign": {"agree": 3, "disagree": 0}, "on_each_pair's_order": {"agree": 1, "disagree": 0, "too_close_to_tell": 2}}, "PBEsol against r²SCAN": {"on_each_member's_sign": {"agree": 3, "disagree": 0}, "on_each_pair's_order": {"agree": 2, "disagree": 0, "too_close_to_tell": 1}, "mean_difference": -0.0167, "mean_absolute_difference_as_percent_of_the_mean_size": 5.7, "mean_absolute_difference_in_changes_between_members_as_percent_of_their_mean_size": 25.0}, "RPBE against r²SCAN": {"on_each_member's_sign": {"agree": 3, "disagree": 0}, "on_each_pair's_order": {"agree": 1, "disagree": 0, "too_close_to_tell": 2}, "mean_difference": 0.0167, "mean_absolute_difference_as_percent_of_the_mean_size": 8.0, "mean_absolute_difference_in_changes_between_members_as_percent_of_their_mean_size": 58.3}}}, {"quantity": "change in the ideal work of separation, in eV for each guest, when the boundary is parted into two free faces, with the guest in its lowest form on or just under either face", "methods_and_checks": ["r²SCAN relaxations, from a learned potential's search, with the other methods as single points on those structures, scaled to their own lattices. They're at 0 K, with one guest in a small periodic cell. In our tests on 14 cases in metals, twice the area moved the lowest segregation energy by 0.04 eV on average (6% of the mean size, and at most 0.20 eV), and the change in the work of separation by 0.05 eV on average (5% of the mean size, and at most 0.39 eV). Harder searches on other potentials found a form over 0.05 eV lower, in the bulk or at the boundary, in none of 40 random cases, and on the faces in 1 of 40. This sort passed its lab check, of the sign of a guest's effect on cohesion in metals. Most of those measurements are loose, and the size of the change is unchecked."], "members": [{"member": "Cu", "r²SCAN": -0.23, "PBEsol": -0.24, "RPBE": 0.1}, {"member": "Rh", "r²SCAN": -0.32, "PBEsol": -0.52, "RPBE": -0.2}, {"member": "Ir", "r²SCAN": -0.66, "PBEsol": -0.81, "RPBE": -0.53}], "agreement": {"margin": 0.05, "all methods": {"on_each_member's_sign": {"agree": 2, "disagree": 1}, "on_each_pair's_order": {"agree": 3, "disagree": 0}}, "PBEsol against r²SCAN": {"on_each_member's_sign": {"agree": 3, "disagree": 0}, "on_each_pair's_order": {"agree": 3, "disagree": 0}, "mean_difference": -0.12, "mean_absolute_difference_as_percent_of_the_mean_size": 29.8, "mean_absolute_difference_in_changes_between_members_as_percent_of_their_mean_size": 44.2}, "RPBE against r²SCAN": {"on_each_member's_sign": {"agree": 2, "disagree": 1}, "on_each_pair's_order": {"agree": 3, "disagree": 0}, "mean_difference": 0.193, "mean_absolute_difference_as_percent_of_the_mean_size": 47.9, "mean_absolute_difference_in_changes_between_members_as_percent_of_their_mean_size": 48.8}}}]}